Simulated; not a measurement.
{"material": "F-43m InSb(110) on I4/mmm Sr₃Ti₂O₇(001)", "family": "junctions of semiconductors and insulators", "design": {"substrate": "Sr3Ti2O7", "film": "InSb", "fit": 1}, "method": "One abrupt interface between two stoichiometric slabs in vacuum, at 0 K, with the film strained to the substrate. Indices are on the axes of each space group's standard setting. Each crystal was relaxed beforehand in r²SCAN+rVV10 in VASP. The learned potential PET-MAD ranked its faces and endings, and with D3 chose the arrangement, and but for magnetic metals and some other magnets set the film's thinning and inner displacements and each slab's far face, which DFT holds as they are. r²SCAN+rVV10 in our DFT code (PAW, 480 eV, dipole correction) relaxed up to 6 Å on each side of the interface, and the same atoms of each slab alone, for up to three pairs of endings. The values are those of the pair with the highest work of separation less the cost of its two cuts, which is the potential's less what the bare slabs gain in DFT. Band edges are those of the unstrained bulk crystals in HSE06, plus any spin–orbit shift from r²SCAN in VASP, lined up by the atoms' potentials in each slab's middle, and followed to the interface along any field there.", "check_against_measurements": {"summary": "The valence offsets were compared with published measurements on 103 pairs, whatever face was measured, and the conduction offsets on 40, many of them derived from measured gaps. They were 0.91 and 0.93 eV off (root mean square). Half of the valence offsets were within 0.38 eV, but 19 missed by over 1 eV, and the worst by 3.9 eV. Sorted afterwards, those with a face that is said to be made neutral by a partly filled plane, or with a warning of a field, did no better than predicting no change, and those with a gap of over 6 eV were about 1.2 eV off. The work and the dipole are unchecked. About a fifth of the library was added after this comparison: most of its magnets, ordered alloys and semimetals, every crystal of over 24 atoms, and those with Pr, Nd or a noble gas.", "properties": {"valence offset": {"bar": "missed, with a mean error in a change of 0.92 eV, against a bar of 0.35 and 1.76 for predicting no change", "least_change_taken_as_resolved": "0.95 eV"}, "conduction offset": {"bar": "missed, with a mean error in a change of 0.70 eV, against a bar of 0.35 and 1.42 for predicting no change", "least_change_taken_as_resolved": "0.95 eV"}}}, "known_limit": "Our DFT code often warns that a k-mesh, which is shifted off Γ, lacks the crystal's symmetry. For 107 bulk crystals with that warning, the HSE06 gaps were within 0.1 eV of VASP's. Its effect on the slabs is untested.", "warnings": ["Nothing tests how far the two crystals would react in time, or whether this interface could be grown. Other faces, endings or oxygen contents can give very different values."], "caution": "Some of these results are doubtful; see the notes after them.", "substrate": {"formula": "Sr3Ti2O7", "space_group": "I4/mmm", "lattice_lengths_A": [3.896, 3.896, 20.329], "face": "(001)", "cells_in_the_ending": 1, "outer_planes_before_relaxing": "SrO, TiO₂ at 2.0 Å", "on_the_relaxed_bare_face": "each element's outermost atom lies at a depth of 0.0 Å for O, 0.2 Å for Sr and 1.9 Å for Ti", "hse06_gap_eV": 3.45, "r2scan_rvv10_gap_without_spin_orbit_coupling_eV": 2.35, "spin_orbit_coupling_included": true, "bare_ionisation_energy_eV": 4.76, "bare_electron_affinity_eV": 1.31}, "film": {"formula": "InSb", "space_group": "F-43m", "lattice_lengths_A": [6.528, 6.528, 6.528], "face": "(110)", "cells_in_the_ending": 1, "outer_planes_before_relaxing": "InSb, InSb at 2.3 Å", "on_the_relaxed_bare_face": "each element's outermost atom lies at a depth of 0.0 Å for Sb and 0.8 Å for In", "note": "The lattice lengths are the unstrained crystal's, and the bare levels the strained film's.", "hse06_gap_eV": 0.09, "r2scan_rvv10_gap_without_spin_orbit_coupling_eV": 0.09, "spin_orbit_coupling_included": true, "bare_ionisation_energy_eV": 4.6, "bare_electron_affinity_eV": 4.51}, "fit": "3 cells of InSb(110) on 6 of Sr₃Ti₂O₇(001), with [1-1-2] along [010], in 91.1 Å² and 204 atoms; the film is strained by +3.4% and −2.5% in the plane and +0.0% along its normal", "values": {"valence_offset_eV": 1.99, "conduction_offset_eV": -1.38, "work_of_separation_J_per_m2": 0.41, "shortest_distance_across_A": 2.1, "interface_dipole_eV": 1.82, "alignment": "straddling (type I), with the lower conduction edge in InSb and the higher valence edge in InSb"}, "standard_errors": {}, "definitions": {"valence_offset_eV": "The film's valence edge less the substrate's.", "conduction_offset_eV": "The film's conduction edge less the substrate's.", "work_of_separation_J_per_m2": "The energy to part the interface into two relaxed slabs, with the film still strained.", "shortest_distance_across_A": "The shortest distance between an atom of the substrate and one of the film.", "interface_dipole_eV": "How far joining raises the film's levels against the substrate's, from where a common vacuum level puts them."}, "search": ["the learned potential PET-MAD, with D3's dispersion, relaxed 32 placings, and has a work of separation of 0.44 J/m² for this one", "Sr₃Ti₂O₇ ends, before relaxing and in one cell of its face, in SrO, TiO₂ at 2.0 Å", "InSb ends, before relaxing and in one cell of its face, in InSb, InSb at 2.3 Å"], "other_endings": [], "bonding": "shortest distance across 2.10 Å (In–O, the film's atom first); contacts within 1.17 times their covalent radii and 0.7 Å of both atoms' shortest: In–O 1.1 per nm² at 2.10 Å, Sb–Sr 3.3 per nm² at 3.34–3.52 Å", "structure": {"cell_A": [[7.792, 0.0, 0.0], [0.0, 11.688, 0.0], [0.0, 0.0, 56.0]], "symbols": "O Sr Ti O O Sr O O O Ti Sr O O Sr Ti O O Sr O O O Ti Sr O O Sr Ti O O Sr O O O Ti Sr O O Sr Ti O O Sr O O O Ti Sr O O Sr Ti O O Sr O O O Ti Sr O O Sr Ti O O Sr O O O Ti Sr O O Sr Ti O O Sr O O O Ti Sr O O Sr Ti O O Sr O O O Ti Sr O O Sr Ti O O Sr O O O Ti Sr O O Sr Ti O O Sr O O O Ti Sr O O Sr Ti O O Sr O O O Ti Sr O O Sr Ti O O Sr O O O Ti Sr O In Sb In Sb In Sb In Sb In Sb In Sb In Sb In Sb In Sb In Sb In Sb In Sb In Sb In Sb In Sb In Sb In Sb In Sb In Sb In Sb In Sb In Sb In Sb In Sb In Sb In Sb In Sb In Sb In Sb In Sb", "substrate_atoms": 144, "positions_from_the_learned_potential_A": [[3.89, 3.89, 7.01], [1.96, 1.95, 7.21], [0.01, 0.0, 8.92], [3.89, 1.95, 8.96], [1.95, 3.89, 8.96], [1.95, 1.95, 10.94], [7.79, 11.69, 10.93], [0.0, 1.95, 12.87], [1.95, 0.0, 12.87], [0.0, 0.0, 12.89], [1.95, 1.95, 14.66], [0.0, 0.0, 14.85], [1.95, 1.95, 17.14], [0.0, 0.0, 17.33], [1.95, 1.95, 19.1], [1.95, 3.9, 19.12], [3.9, 1.95, 19.12], [0.05, 0.06, 21.07], [1.98, 1.93, 21.06], [1.97, 11.67, 23.09], [7.79, 1.93, 22.93], [1.93, 1.97, 23.13], [7.71, 0.09, 24.86], [1.79, 1.98, 24.96], [3.89, 7.79, 7.01], [1.96, 5.85, 7.21], [0.01, 3.9, 8.92], [3.89, 5.84, 8.96], [1.95, 7.79, 8.96], [1.95, 5.85, 10.94], [7.79, 3.89, 10.93], [0.0, 5.84, 12.87], [1.95, 3.9, 12.87], [0.0, 3.9, 12.89], [1.95, 5.84, 14.66], [0.0, 3.9, 14.85], [1.95, 5.84, 17.14], [0.0, 3.9, 17.33], [1.95, 5.84, 19.1], [1.95, 7.79, 19.12], [3.9, 5.84, 19.12], [0.01, 3.91, 21.08], [1.93, 5.84, 21.04], [1.95, 3.91, 23.03], [0.0, 5.84, 23.06], [1.97, 5.87, 23.09], [7.77, 3.94, 24.87], [1.99, 5.9, 24.97], [3.89, 11.68, 7.01], [1.96, 9.74, 7.21], [0.01, 7.79, 8.92], [3.89, 9.74, 8.96], [1.95, 11.69, 8.96], [1.95, 9.74, 10.94], [7.79, 7.79, 10.93], [0.0, 9.74, 12.87], [1.95, 7.79, 12.87], [0.0, 7.79, 12.89], [1.95, 9.74, 14.66], [0.0, 7.79, 14.85], [1.95, 9.74, 17.14], [0.0, 7.79, 17.33], [1.95, 9.74, 19.1], [1.95, 11.69, 19.12], [3.9, 9.74, 19.12], [0.05, 7.74, 21.07], [1.93, 9.76, 21.07], [1.91, 7.79, 22.95], [7.75, 9.78, 23.2], [1.95, 9.75, 23.13], [0.11, 7.79, 24.87], [2.05, 9.56, 24.95], [7.79, 3.89, 7.01], [5.85, 1.95, 7.21], [3.9, 0.0, 8.92], [7.79, 1.95, 8.96], [5.84, 3.89, 8.96], [5.85, 1.95, 10.94], [3.89, 11.69, 10.93], [3.9, 1.95, 12.87], [5.84, 0.0, 12.87], [3.9, 0.0, 12.89], [5.84, 1.95, 14.66], [3.9, 0.0, 14.85], [5.84, 1.95, 17.14], [3.9, 0.0, 17.33], [5.84, 1.95, 19.1], [5.84, 3.9, 19.12], [7.79, 1.95, 19.12], [3.84, 0.07, 21.1], [5.8, 1.87, 21.05], [5.81, 11.65, 23.14], [3.89, 1.94, 23.1], [5.84, 1.99, 23.08], [3.88, 11.68, 24.96], [5.96, 2.04, 24.94], [7.79, 7.79, 7.01], [5.85, 5.85, 7.21], [3.9, 3.9, 8.92], [7.79, 5.84, 8.96], [5.84, 7.79, 8.96], [5.85, 5.85, 10.94], [3.89, 3.89, 10.93], [3.9, 5.84, 12.87], [5.84, 3.9, 12.87], [3.9, 3.9, 12.89], [5.84, 5.84, 14.66], [3.9, 3.9, 14.85], [5.84, 5.84, 17.14], [3.9, 3.9, 17.33], [5.84, 5.84, 19.1], [5.84, 7.79, 19.12], [7.79, 5.84, 19.12], [3.88, 3.9, 21.07], [5.86, 5.93, 21.06], [5.83, 3.89, 22.9], [3.9, 5.89, 22.97], [5.85, 5.86, 23.09], [3.92, 3.92, 24.81], [5.77, 5.64, 24.91], [7.79, 11.68, 7.01], [5.85, 9.74, 7.21], [3.9, 7.79, 8.92], [7.79, 9.74, 8.96], [5.84, 11.69, 8.96], [5.85, 9.74, 10.94], [3.89, 7.79, 10.93], [3.9, 9.74, 12.87], [5.84, 7.79, 12.87], [3.9, 7.79, 12.89], [5.84, 9.74, 14.66], [3.9, 7.79, 14.85], [5.84, 9.74, 17.14], [3.9, 7.79, 17.33], [5.84, 9.74, 19.1], [5.84, 11.69, 19.12], [7.79, 9.74, 19.12], [3.84, 7.75, 21.07], [5.88, 9.71, 21.11], [5.88, 7.85, 23.25], [3.94, 9.71, 23.08], [5.85, 9.76, 22.92], [3.93, 7.83, 24.9], [5.66, 9.99, 25.66], [5.08, 1.82, 48.18], [4.9, 10.81, 48.99], [0.77, 2.14, 46.49], [3.39, 3.17, 46.4], [4.7, 2.11, 44.13], [4.72, 10.93, 44.13], [0.81, 2.11, 41.82], [3.43, 3.14, 41.82], [4.7, 2.11, 39.51], [4.72, 10.93, 39.51], [0.81, 2.11, 37.21], [3.43, 3.14, 37.21], [4.7, 2.11, 34.9], [4.72, 10.93, 34.9], [0.81, 2.11, 32.59], [3.43, 3.14, 32.59], [4.69, 1.98, 30.34], [4.84, 10.82, 30.13], [1.04, 1.83, 28.64], [3.51, 2.94, 27.96], [7.68, 5.72, 48.18], [7.49, 3.02, 48.99], [3.36, 6.04, 46.49], [5.99, 7.06, 46.4], [7.3, 6.01, 44.13], [7.32, 3.14, 44.13], [3.4, 6.01, 41.82], [6.02, 7.03, 41.82], [7.3, 6.01, 39.51], [7.32, 3.14, 39.51], [3.4, 6.01, 37.21], [6.02, 7.03, 37.21], [7.3, 6.01, 34.9], [7.32, 3.14, 34.9], [3.4, 6.01, 32.59], [6.02, 7.03, 32.59], [7.27, 6.12, 30.26], [7.22, 3.23, 30.39], [3.76, 5.68, 28.53], [6.21, 6.84, 27.77], [2.49, 9.61, 48.18], [2.3, 6.92, 48.99], [5.96, 9.94, 46.49], [0.79, 10.96, 46.4], [2.11, 9.9, 44.13], [2.13, 7.03, 44.13], [6.0, 9.9, 41.82], [0.83, 10.93, 41.82], [2.11, 9.9, 39.51], [2.13, 7.03, 39.51], [6.0, 9.9, 37.21], [0.83, 10.93, 37.21], [2.11, 9.9, 34.9], [2.13, 7.03, 34.9], [6.0, 9.9, 32.59], [0.83, 10.93, 32.59], [2.16, 9.97, 30.28], [2.12, 7.08, 30.3], [6.14, 9.75, 27.7], [1.04, 10.85, 27.86]], "relaxed_positions_A": [[3.89, 3.89, 7.01], [1.96, 1.95, 7.21], [0.01, 0.0, 8.92], [3.89, 1.95, 8.96], [1.95, 3.89, 8.96], [1.95, 1.95, 10.94], [7.79, 11.69, 10.93], [0.0, 1.95, 12.87], [1.95, 0.0, 12.87], [0.0, 0.0, 12.89], [1.95, 1.95, 14.66], [0.0, 0.0, 14.85], [1.95, 1.95, 17.14], [0.0, 0.0, 17.33], [1.95, 1.95, 19.1], [1.95, 3.9, 19.12], [3.9, 1.95, 19.12], [0.05, 0.06, 21.07], [1.97, 1.93, 21.06], [1.96, 11.67, 23.09], [7.78, 1.93, 22.95], [1.93, 1.96, 23.12], [7.71, 0.08, 24.85], [1.81, 1.98, 24.98], [3.89, 7.79, 7.01], [1.96, 5.85, 7.21], [0.01, 3.9, 8.92], [3.89, 5.84, 8.96], [1.95, 7.79, 8.96], [1.95, 5.85, 10.94], [7.79, 3.89, 10.93], [0.0, 5.84, 12.87], [1.95, 3.9, 12.87], [0.0, 3.9, 12.89], [1.95, 5.84, 14.66], [0.0, 3.9, 14.85], [1.95, 5.84, 17.14], [0.0, 3.9, 17.33], [1.95, 5.84, 19.1], [1.95, 7.79, 19.12], [3.9, 5.84, 19.12], [0.01, 3.9, 21.08], [1.93, 5.83, 21.05], [1.95, 3.91, 23.03], [-0.0, 5.85, 23.06], [1.97, 5.86, 23.08], [7.77, 3.92, 24.85], [2.0, 5.9, 24.98], [3.89, 11.68, 7.01], [1.96, 9.74, 7.21], [0.01, 7.79, 8.92], [3.89, 9.74, 8.96], [1.95, 11.69, 8.96], [1.95, 9.74, 10.94], [7.79, 7.79, 10.93], [0.0, 9.74, 12.87], [1.95, 7.79, 12.87], [0.0, 7.79, 12.89], [1.95, 9.74, 14.66], [0.0, 7.79, 14.85], [1.95, 9.74, 17.14], [0.0, 7.79, 17.33], [1.95, 9.74, 19.1], [1.95, 11.69, 19.12], [3.9, 9.74, 19.12], [0.05, 7.74, 21.06], [1.94, 9.76, 21.08], [1.91, 7.79, 22.96], [7.75, 9.77, 23.18], [1.95, 9.75, 23.12], [0.11, 7.77, 24.85], [2.01, 9.57, 24.96], [7.79, 3.89, 7.01], [5.85, 1.95, 7.21], [3.9, 0.0, 8.92], [7.79, 1.95, 8.96], [5.84, 3.89, 8.96], [5.85, 1.95, 10.94], [3.89, 11.69, 10.93], [3.9, 1.95, 12.87], [5.84, 0.0, 12.87], [3.9, 0.0, 12.89], [5.84, 1.95, 14.66], [3.9, 0.0, 14.85], [5.84, 1.95, 17.14], [3.9, 0.0, 17.33], [5.84, 1.95, 19.1], [5.84, 3.9, 19.12], [7.79, 1.95, 19.12], [3.84, 0.07, 21.09], [5.81, 1.88, 21.06], [5.81, 11.65, 23.13], [3.88, 1.95, 23.09], [5.83, 1.98, 23.07], [3.88, 11.69, 24.95], [5.94, 2.02, 24.94], [7.79, 7.79, 7.01], [5.85, 5.85, 7.21], [3.9, 3.9, 8.92], [7.79, 5.84, 8.96], [5.84, 7.79, 8.96], [5.85, 5.85, 10.94], [3.89, 3.89, 10.93], [3.9, 5.84, 12.87], [5.84, 3.9, 12.87], [3.9, 3.9, 12.89], [5.84, 5.84, 14.66], [3.9, 3.9, 14.85], [5.84, 5.84, 17.14], [3.9, 3.9, 17.33], [5.84, 5.84, 19.1], [5.84, 7.79, 19.12], [7.79, 5.84, 19.12], [3.88, 3.89, 21.07], [5.86, 5.93, 21.07], [5.83, 3.89, 22.92], [3.89, 5.89, 22.98], [5.85, 5.86, 23.08], [3.92, 3.92, 24.8], [5.77, 5.67, 24.92], [7.79, 11.68, 7.01], [5.85, 9.74, 7.21], [3.9, 7.79, 8.92], [7.79, 9.74, 8.96], [5.84, 11.69, 8.96], [5.85, 9.74, 10.94], [3.89, 7.79, 10.93], [3.9, 9.74, 12.87], [5.84, 7.79, 12.87], [3.9, 7.79, 12.89], [5.84, 9.74, 14.66], [3.9, 7.79, 14.85], [5.84, 9.74, 17.14], [3.9, 7.79, 17.33], [5.84, 9.74, 19.1], [5.84, 11.69, 19.12], [7.79, 9.74, 19.12], [3.84, 7.75, 21.07], [5.87, 9.71, 21.11], [5.87, 7.85, 23.25], [3.94, 9.72, 23.1], [5.84, 9.76, 22.91], [3.9, 7.82, 24.89], [5.69, 10.0, 25.7], [5.1, 1.83, 48.21], [4.92, 10.82, 49.02], [0.79, 2.16, 46.52], [3.41, 3.18, 46.44], [4.72, 2.12, 44.16], [4.75, 10.94, 44.16], [0.83, 2.12, 41.85], [3.45, 3.15, 41.85], [4.72, 2.12, 39.55], [4.75, 10.94, 39.54], [0.83, 2.12, 37.24], [3.45, 3.15, 37.24], [4.72, 2.12, 34.93], [4.75, 10.94, 34.93], [0.83, 2.12, 32.62], [3.45, 3.15, 32.62], [4.72, 1.98, 30.38], [4.88, 10.83, 30.15], [1.13, 1.82, 28.63], [3.59, 2.97, 27.98], [7.7, 5.73, 48.21], [7.52, 3.03, 49.02], [3.39, 6.05, 46.52], [6.01, 7.07, 46.44], [7.32, 6.02, 44.16], [7.34, 3.15, 44.16], [3.43, 6.02, 41.85], [6.04, 7.05, 41.85], [7.32, 6.02, 39.55], [7.34, 3.15, 39.54], [3.43, 6.02, 37.24], [6.04, 7.05, 37.24], [7.32, 6.02, 34.93], [7.34, 3.15, 34.93], [3.43, 6.02, 32.62], [6.04, 7.05, 32.62], [7.28, 6.1, 30.29], [7.26, 3.22, 30.39], [3.77, 5.71, 28.57], [6.23, 6.85, 27.8], [2.51, 9.63, 48.21], [2.32, 6.93, 49.02], [5.98, 9.95, 46.52], [0.82, 10.97, 46.44], [2.13, 9.91, 44.16], [2.15, 7.05, 44.16], [6.02, 9.91, 41.85], [0.85, 10.94, 41.85], [2.13, 9.91, 39.55], [2.15, 7.05, 39.54], [6.02, 9.91, 37.24], [0.85, 10.94, 37.24], [2.13, 9.91, 34.93], [2.15, 7.05, 34.93], [6.02, 9.91, 32.62], [0.85, 10.94, 32.62], [2.18, 9.99, 30.32], [2.12, 7.11, 30.34], [6.2, 9.76, 27.72], [1.13, 10.83, 27.86]], "largest_force_eV_per_A": 0.056}, "notes_on_the_results": {"warnings": ["r²SCAN inverts InSb's bands, at least with spin–orbit coupling, so its shifts are those of its p and s levels at Γ, which were told apart once beforehand. Its edges are less sure for that.", "The crystals have begun to react or mix, and the values include that. These atoms have lost at least half of their shortest bonds to their own crystal, and are bonded to the other: 1 O of Sr₃Ti₂O₇ (from Ti to In)."]}, "run_times": ["structure search with the learned potential PET-MAD and D3 (204 atoms): 517 s on 16 vCPUs (AMD EPYC).", "r²SCAN+rVV10 potentials and edges of a bulk crystal in our DFT code, 2 runs (2 to 12 atoms): 5 to 9 s each on 16 vCPUs (AMD EPYC).", "HSE06 band edges of a bulk crystal in our DFT code, 2 runs (2 to 12 atoms): 6 to 14 s each on 16 vCPUs (AMD EPYC).", "r²SCAN+rVV10 relaxation of a slab in our DFT code, 3 runs (60 to 204 atoms): 106 to 1,484 s each on 16 vCPUs (Intel Xeon).", "r²SCAN+rVV10 single point of a slab in our DFT code, 3 runs (60 to 204 atoms): 37 to 687 s each on 16 vCPUs (AMD EPYC, Intel Xeon)."]}